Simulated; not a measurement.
{"series": "Diffusion of Mo along the Σ3 (112)[1-10] symmetric tilt boundary of metals", "what_changes": "the host", "about": "These values are gathered from the members' own records, and the series may have further members that aren't given here. A pair of members is compared in the methods that have both. The methods disagree on it if two put it in opposite orders, each by more than any stated margin, and it's otherwise too close to tell if one is within that margin. Signs are counted likewise. A percentage is null where the mean size is within the margin. Agreement between methods doesn't show that they're right.", "quantities": [{"quantity": "activation energy in the easiest direction, in eV", "methods_and_checks": ["r²SCAN forms and saddles in the DFT code, from a learned potential's search, with the other methods as single points on those structures, scaled to their own lattices. They're at 0 K, with one defect in a small periodic cell. Each activation energy counts from the lowest state in its own cell, so a boundary that binds the mover can have a higher one than the crystal and still carry more. H, B, C, N and O were made to travel only as interstitials. This sort missed its lab check, of activation energies in metals. Differences between guests in one metal were off by 0.41 eV, or 148% of their measured size. Differences between metals' self-diffusion were off by 0.50 eV, or 54% of their measured size. Most guests' measurements are of the triple product, which includes segregation, and were compared with the route's top over the guest in the perfect crystal. The median of three of our higher-energy boundaries stood for a polycrystal. Each was taken in its easiest direction, though a real polycrystal needs the harder ones too."], "members": [{"member": "Cu (fcc)", "note": "For Mo in place of Cu, with one Cu vacancy, at the boundary: in this narrow cell it can travel through its periodic image, by a closed row of displaced atoms or by leaving a part of itself behind, which is no lone defect's route. Such forms, and the hops whose proposed paths do so, were set aside. ", "r²SCAN": 1.4, "PBEsol": 1.5, "RPBE": 1.26}, {"member": "Rh (fcc)", "r²SCAN": 2.69, "PBEsol": 2.9, "RPBE": 2.53}, {"member": "W (bcc)", "r²SCAN": 4.67, "PBEsol": 4.43, "RPBE": 4.19}, {"member": "Ir (fcc)", "r²SCAN": 3.43, "PBEsol": 3.64, "RPBE": 3.16}], "agreement": {"margin": 0.05, "all methods": {"on_each_member's_sign": {"agree": 4, "disagree": 0}, "on_each_pair's_order": {"agree": 6, "disagree": 0}}, "PBEsol against r²SCAN": {"on_each_member's_sign": {"agree": 4, "disagree": 0}, "on_each_pair's_order": {"agree": 6, "disagree": 0}, "mean_difference": 0.07, "mean_absolute_difference_as_percent_of_the_mean_size": 6.2, "mean_absolute_difference_in_changes_between_members_as_percent_of_their_mean_size": 13.8}, "RPBE against r²SCAN": {"on_each_member's_sign": {"agree": 4, "disagree": 0}, "on_each_pair's_order": {"agree": 6, "disagree": 0}, "mean_difference": -0.262, "mean_absolute_difference_as_percent_of_the_mean_size": 8.6, "mean_absolute_difference_in_changes_between_members_as_percent_of_their_mean_size": 10.7}}}, {"quantity": "segregation energy of the lowest state, in eV (negative where it's bound)", "methods_and_checks": ["r²SCAN forms and saddles in the DFT code, from a learned potential's search, with the other methods as single points on those structures, scaled to their own lattices. They're at 0 K, with one defect in a small periodic cell. Each activation energy counts from the lowest state in its own cell, so a boundary that binds the mover can have a higher one than the crystal and still carry more. H, B, C, N and O were made to travel only as interstitials. This sort missed its lab check, of activation energies in metals. Differences between guests in one metal were off by 0.41 eV, or 148% of their measured size. Differences between metals' self-diffusion were off by 0.50 eV, or 54% of their measured size. Most guests' measurements are of the triple product, which includes segregation, and were compared with the route's top over the guest in the perfect crystal. The median of three of our higher-energy boundaries stood for a polycrystal. Each was taken in its easiest direction, though a real polycrystal needs the harder ones too."], "members": [{"member": "Cu (fcc)", "note": "For Mo in place of Cu, with one Cu vacancy, at the boundary: in this narrow cell it can travel through its periodic image, by a closed row of displaced atoms or by leaving a part of itself behind, which is no lone defect's route. Such forms, and the hops whose proposed paths do so, were set aside. ", "r²SCAN": -0.22, "PBEsol": -0.22, "RPBE": -0.15}, {"member": "Rh (fcc)", "r²SCAN": -0.07, "PBEsol": -0.07, "RPBE": -0.06}, {"member": "W (bcc)", "r²SCAN": -0.05, "PBEsol": -0.04, "RPBE": -0.04}, {"member": "Ir (fcc)", "r²SCAN": -0.05, "PBEsol": -0.05, "RPBE": -0.05}], "agreement": {"margin": 0.05, "all methods": {"on_each_member's_sign": {"agree": 2, "disagree": 0, "too_close_to_tell": 2}, "on_each_pair's_order": {"agree": 3, "disagree": 0, "too_close_to_tell": 3}}, "PBEsol against r²SCAN": {"on_each_member's_sign": {"agree": 2, "disagree": 0, "too_close_to_tell": 2}, "on_each_pair's_order": {"agree": 3, "disagree": 0, "too_close_to_tell": 3}, "mean_difference": 0.0025, "mean_absolute_difference_as_percent_of_the_mean_size": 2.6, "mean_absolute_difference_in_changes_between_members_as_percent_of_their_mean_size": 5.7}, "RPBE against r²SCAN": {"on_each_member's_sign": {"agree": 2, "disagree": 0, "too_close_to_tell": 2}, "on_each_pair's_order": {"agree": 3, "disagree": 0, "too_close_to_tell": 3}, "mean_difference": 0.0225, "mean_absolute_difference_as_percent_of_the_mean_size": 23.1, "mean_absolute_difference_in_changes_between_members_as_percent_of_their_mean_size": 39.6}}}, {"quantity": "activation energy in the easiest direction less the perfect crystal's, in eV", "methods_and_checks": ["r²SCAN forms and saddles in the DFT code, from a learned potential's search, with the other methods as single points on those structures, scaled to their own lattices. They're at 0 K, with one defect in a small periodic cell. Each activation energy counts from the lowest state in its own cell, so a boundary that binds the mover can have a higher one than the crystal and still carry more. H, B, C, N and O were made to travel only as interstitials. This sort missed its lab check, of activation energies in metals. Differences between guests in one metal were off by 0.41 eV, or 148% of their measured size. Differences between metals' self-diffusion were off by 0.50 eV, or 54% of their measured size. Most guests' measurements are of the triple product, which includes segregation, and were compared with the route's top over the guest in the perfect crystal. The median of three of our higher-energy boundaries stood for a polycrystal. Each was taken in its easiest direction, though a real polycrystal needs the harder ones too."], "members": [{"member": "Cu (fcc)", "note": "For Mo in place of Cu, with one Cu vacancy, at the boundary: in this narrow cell it can travel through its periodic image, by a closed row of displaced atoms or by leaving a part of itself behind, which is no lone defect's route. Such forms, and the hops whose proposed paths do so, were set aside. ", "r²SCAN": -0.57, "PBEsol": -0.67, "RPBE": -0.62}, {"member": "Rh (fcc)", "r²SCAN": -1.24, "PBEsol": -1.33, "RPBE": -1.15}, {"member": "W (bcc)", "r²SCAN": -0.76, "PBEsol": -0.67, "RPBE": -0.64}, {"member": "Ir (fcc)", "r²SCAN": -1.2, "PBEsol": -1.32, "RPBE": -1.21}], "agreement": {"margin": 0.05, "all methods": {"on_each_member's_sign": {"agree": 4, "disagree": 0}, "on_each_pair's_order": {"agree": 4, "disagree": 0, "too_close_to_tell": 2}}, "PBEsol against r²SCAN": {"on_each_member's_sign": {"agree": 4, "disagree": 0}, "on_each_pair's_order": {"agree": 4, "disagree": 0, "too_close_to_tell": 2}, "mean_difference": -0.055, "mean_absolute_difference_as_percent_of_the_mean_size": 10.6, "mean_absolute_difference_in_changes_between_members_as_percent_of_their_mean_size": 26.1}, "RPBE against r²SCAN": {"on_each_member's_sign": {"agree": 4, "disagree": 0}, "on_each_pair's_order": {"agree": 4, "disagree": 0, "too_close_to_tell": 2}, "mean_difference": 0.0375, "mean_absolute_difference_as_percent_of_the_mean_size": 7.2, "mean_absolute_difference_in_changes_between_members_as_percent_of_their_mean_size": 24.9}}}, {"quantity": "activation energy of that mover's dilute flux in the easiest direction less the perfect crystal's, in eV (with the segregation energy counted)", "methods_and_checks": ["r²SCAN forms and saddles in the DFT code, from a learned potential's search, with the other methods as single points on those structures, scaled to their own lattices. They're at 0 K, with one defect in a small periodic cell. Each activation energy counts from the lowest state in its own cell, so a boundary that binds the mover can have a higher one than the crystal and still carry more. H, B, C, N and O were made to travel only as interstitials. This sort missed its lab check, of activation energies in metals. Differences between guests in one metal were off by 0.41 eV, or 148% of their measured size. Differences between metals' self-diffusion were off by 0.50 eV, or 54% of their measured size. Most guests' measurements are of the triple product, which includes segregation, and were compared with the route's top over the guest in the perfect crystal. The median of three of our higher-energy boundaries stood for a polycrystal. Each was taken in its easiest direction, though a real polycrystal needs the harder ones too."], "members": [{"member": "Cu (fcc)", "note": "For Mo in place of Cu, with one Cu vacancy, at the boundary: in this narrow cell it can travel through its periodic image, by a closed row of displaced atoms or by leaving a part of itself behind, which is no lone defect's route. Such forms, and the hops whose proposed paths do so, were set aside. ", "r²SCAN": -0.79, "PBEsol": -0.89, "RPBE": -0.77}, {"member": "Rh (fcc)", "r²SCAN": -1.3, "PBEsol": -1.4, "RPBE": -1.21}, {"member": "W (bcc)", "r²SCAN": -0.81, "PBEsol": -0.71, "RPBE": -0.67}, {"member": "Ir (fcc)", "r²SCAN": -1.25, "PBEsol": -1.38, "RPBE": -1.26}], "agreement": {"margin": 0.05, "all methods": {"on_each_member's_sign": {"agree": 4, "disagree": 0}, "on_each_pair's_order": {"agree": 4, "disagree": 0, "too_close_to_tell": 2}}, "PBEsol against r²SCAN": {"on_each_member's_sign": {"agree": 4, "disagree": 0}, "on_each_pair's_order": {"agree": 4, "disagree": 0, "too_close_to_tell": 2}, "mean_difference": -0.0575, "mean_absolute_difference_as_percent_of_the_mean_size": 10.4, "mean_absolute_difference_in_changes_between_members_as_percent_of_their_mean_size": 35.0}, "RPBE against r²SCAN": {"on_each_member's_sign": {"agree": 4, "disagree": 0}, "on_each_pair's_order": {"agree": 4, "disagree": 0, "too_close_to_tell": 2}, "mean_difference": 0.06, "mean_absolute_difference_as_percent_of_the_mean_size": 6.3, "mean_absolute_difference_in_changes_between_members_as_percent_of_their_mean_size": 26.4}}}]}